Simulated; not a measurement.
{"material": "epitaxial SrZrO₃ on Ge(001), with 6 added O atoms", "what": "A dielectric film's permittivity, and the inverse capacitance of its ideal interface, calculated in r²SCAN+rVV10", "check_against_measurements": "Neither the interface capacitance nor the permittivity was checked against measurements on such a channel. On six capacitors the same method's interface capacitance failed its check, doing worse than guessing. So it is only this model interface's, and shouldn't be taken for a real device's.", "starting_cell": "A slab has 20 Å of the channel, at r²SCAN's lattice from VASP, under 16 Å of the insulator, in a cell of 65 Å² with vacuum on both sides. Hydrogen closes the channel's back, and one of its deep planes is held. The film's crystal is of the Pnma type, strained in the plane by -2.1%. The channel's top atoms form rows of dimers, with half a layer of Sr in their troughs, and the film begins and ends with a plane of its alkaline-earth oxide. The interface has no added oxygen, or one O on each atom of a dimer (four a cell), or one within each dimer too (six). Each was started at three shifts. r²SCAN in our DFT code (PAW, 500 eV) relaxed 9 slabs, to 0.04 eV/Å. The lowest sound one with each amount of oxygen is kept. The runs that made it aren't among those below.", "relaxation": "r²SCAN+rVV10 in our DFT code relaxed that cell again, to 0.01 eV/Å, on r²SCAN's lattice, at which it leaves the channel in slight tension (about 0.6% in Ge), with no spin and with only its lowest 3 Å held. No atom moved more than 0.37 Å. It wasn't searched for unstable modes.", "warnings": ["The channel is only about 2 to 3 nm thick, so it is a quantum well and not a wafer's inversion layer. The inverse capacitance includes the carriers' depth in it, and so depends on its thickness, on their sign and density, and on whether the interface holds them. In many such cells they spread through the whole well.", "The k-mesh is too coarse to resolve the subbands away from Γ, or any other valleys, and there is no spin–orbit coupling. Neither effect was tested."], "definitions": "The permittivity is along the film's normal. For a film of thickness t, 1/C per area is t/(ε ε₀) plus this one interface's inverse capacitance, and a capacitor's other interface adds its own. t counts from an arbitrary plane between the two sides, at the height 27.43 Å in the structure below, and each Å by which that plane is moved into the film adds 11.29/ε m²/F. A negative value only means that the film acts thinner than t. The added oxide thickness is the same quantity in Å of SiO₂. The channel's quantum capacitance is left out, and is a further term in series, which can be far larger.", "with_relaxed_ions": {"method": "r²SCAN+rVV10, on 3×3 k-points with 0.026 eV of Fermi–Dirac smearing. A charged sheet over the film draws in 3×10¹² holes per cm², and the values come from a straight line through the potential's change in the film. The ions relax in its field, at 0 K, with the film free along its normal and in shear but clamped in its plane. Constant forces cancel those that the first relaxation left.", "program": "Our DFT code (PAW, 500 eV)", "known_error": "The inverse capacitance depends on the model by several m²/F. Two of CaF₂ on Si(111), with 20 and 30 Å of Si, differ by 3.2. Four of SiO₂ on Si(001), with different bonding, were nearly 5 apart in a trial, which missed our bar of 2.9. The permittivity's error is unknown here. In thicker, unstrained crystalline films on metals it was a median of 4% from measurements, but four of five above 30 were 18 to 110% too high.", "warnings": ["Some of these results are doubtful; see the notes after them."], "why_null": "The film is too thin or uneven for one permittivity, which varies by 9% in its middle.", "errors_from_the_lines_bend_and_any_leak_alone": {"permittivity": 3.0, "inverse_capacitance_m2_per_F": 0.3}, "static_permittivity": null, "inverse_interface_capacitance_m2_per_F": 6.0, "added_oxide_thickness_A": 2.1, "notes_on_the_results": {"warnings": ["The gate stack's results may be inaccurate because the permittivity varies by 9.3% near the middle of the film. Use a thicker film of one material.", "So high a permittivity rests on a soft mode, and is very sensitive to the lattice and the temperature."]}}, "with_frozen_ions": {"method": "r²SCAN+rVV10, on 3×3 k-points with 0.026 eV of Fermi–Dirac smearing. A charged sheet over the film draws in 3×10¹² holes per cm², and the values come from a straight line through the potential's change in the film. The ions are frozen.", "program": "Our DFT code (PAW, 500 eV)", "known_error": "The inverse capacitance depends on the model by several m²/F. Two of CaF₂ on Si(111), with 20 and 30 Å of Si, differ by 3.2. Four of SiO₂ on Si(001), with different bonding, were nearly 5 apart in a trial, which missed our bar of 2.9. The permittivity's error is unknown here. In thicker, unstrained crystalline films on metals it was 5% too high on average.", "warnings": ["Some of these results are doubtful; see the notes after them."], "errors_from_the_lines_bend_and_any_leak_alone": {"permittivity": 0.04, "inverse_capacitance_m2_per_F": 0.2}, "electronic_permittivity": 4.37, "inverse_interface_capacitance_m2_per_F": 5.5, "added_oxide_thickness_A": 1.9, "notes_on_the_results": {"warnings": ["The gate stack's results may be inaccurate because the permittivity varies by 1.0% near the middle of the film. Use a thicker film of one material."]}}, "structure": {"about": "As relaxed above.", "cell_in_the_plane_A": [[8.033, 0.0], [0.0, 8.033]], "symbols": "Ge Ge Ge Ge Ge Ge Ge Ge Ge Ge Ge Ge Ge Ge Ge Ge Ge Ge Ge Ge Ge Ge Ge Ge Ge Ge Ge Ge Ge Ge Ge Ge Ge Ge Ge Ge Ge Ge Ge Ge Ge Ge Ge Ge Ge Ge Ge Ge Ge Ge Ge Ge Ge Ge Ge Ge Ge Ge Ge Ge H H H H H H H H O O O O O O Sr Sr Sr Sr O O O O Sr Sr O O O O Zr Zr Zr Zr O O O O Sr Sr O O O O Sr Sr O O O O Zr Zr Zr Zr O O O O Sr Sr O O O O Sr Sr O O O O Zr Zr Zr Zr O O O O Sr Sr O O O O Sr Sr", "positions_A": "0.36 4.03 27.10; 0.36 -0.01 27.12; 3.66 0.01 27.11; 3.65 4.01 27.10; 0.05 6.03 25.72; 0.04 2.01 25.74; 3.97 6.03 25.73; 3.96 2.01 25.71; 2.01 6.03 24.26; 2.00 2.01 24.26; 6.02 6.03 24.37; 6.03 2.01 24.37; 2.01 4.02 22.87; 2.01 0.00 22.86; 6.02 0.00 22.95; 6.03 4.02 22.95; -0.02 4.02 21.50; -0.02 0.00 21.50; 4.04 0.00 21.50; 4.04 4.02 21.51; -0.02 6.03 20.09; -0.01 2.01 20.10; 4.03 6.03 20.10; 4.03 2.01 20.10; 2.01 6.03 18.70; 2.01 2.01 18.70; 6.02 6.03 18.68; 6.03 2.01 18.68; 2.01 4.02 17.29; 2.01 0.00 17.29; 6.02 0.00 17.27; 6.02 4.02 17.27; 0.00 4.02 15.88; 0.00 0.00 15.88; 4.01 0.00 15.88; 4.01 4.02 15.88; 0.00 6.03 14.47; 0.00 2.01 14.47; 4.01 6.03 14.47; 4.01 2.01 14.47; 2.01 6.03 13.06; 2.01 2.01 13.06; 6.02 6.03 13.07; 6.02 2.01 13.07; 2.01 4.02 11.66; 2.01 0.00 11.66; 6.02 0.00 11.66; 6.02 4.02 11.66; 0.00 4.02 10.26; 0.00 0.00 10.26; 4.02 0.00 10.26; 4.02 4.02 10.26; 0.00 6.03 8.85; 0.00 2.01 8.85; 4.02 6.03 8.85; 4.02 2.01 8.85; 2.01 6.02 7.47; 2.01 2.01 7.47; 6.02 6.02 7.47; 6.02 2.01 7.47; 2.01 4.83 6.50; 2.01 7.22 6.50; 2.01 3.21 6.50; 2.01 0.81 6.50; 6.02 4.83 6.50; 6.02 7.22 6.50; 6.02 0.81 6.50; 6.02 3.21 6.50; -0.54 4.05 28.58; -0.55 -0.03 28.60; 4.58 0.03 28.58; 4.57 3.99 28.57; 2.01 4.01 27.74; 2.01 0.00 27.74; 5.99 6.02 28.70; 6.06 2.02 28.69; 3.81 4.10 43.43; -0.08 4.22 43.43; 6.22 6.14 43.56; 5.89 1.81 43.56; 1.87 5.82 43.56; 2.21 2.14 43.56; 7.82 0.07 43.43; 3.93 0.21 43.43; 1.44 0.04 41.63; 7.98 5.57 41.33; 7.98 2.56 41.62; 5.46 4.06 41.60; 1.95 6.08 41.51; 5.96 6.08 41.51; 5.97 2.06 41.51; 1.95 2.06 41.51; 6.48 0.04 41.35; 3.97 6.58 41.63; 3.97 1.54 41.34; 2.46 4.06 41.35; -0.06 4.02 39.36; 3.99 4.08 39.36; 2.13 6.18 39.39; 1.83 1.90 39.39; 5.83 5.94 39.38; 6.15 2.15 39.38; 3.96 0.01 39.35; 8.02 0.06 39.37; 5.51 0.02 37.36; 3.98 5.56 37.15; 3.99 2.51 37.42; 1.50 4.04 37.41; 5.99 6.04 37.28; 6.00 2.03 37.28; 1.98 6.05 37.29; 1.98 2.03 37.30; 2.47 0.02 37.19; 8.00 6.53 37.43; 8.01 1.54 37.15; 6.48 4.04 37.18; 4.00 3.99 35.19; 0.00 4.05 35.20; 1.79 5.92 35.21; 2.15 2.13 35.21; 6.14 6.14 35.17; 5.87 1.94 35.17; 7.98 -0.03 35.20; 4.02 0.05 35.20; 1.52 0.00 33.23; 8.00 5.52 32.94; 8.03 2.51 33.22; 5.49 4.03 33.15; 1.99 6.01 33.10; 6.01 6.04 33.05; 6.03 2.01 33.05; 2.01 1.99 33.10; 6.54 0.01 32.98; 3.99 6.52 33.24; 4.02 1.51 32.96; 2.47 4.01 33.04; 0.23 3.91 31.07; 3.99 4.03 31.11; 2.06 6.12 31.05; 1.86 1.92 31.05; 5.73 6.02 30.96; 6.16 2.19 30.95; 3.82 -0.10 31.07; 8.21 -0.01 31.09"}, "run_times": ["r²SCAN+rVV10 relaxation of the stack in our DFT code (144 atoms): 407 s on 32 vCPUs (AMD EPYC).", "r²SCAN+rVV10 gating of the stack with frozen ions in our DFT code (144 atoms): 838 s on 16 vCPUs (AMD EPYC).", "r²SCAN+rVV10 gating of the stack with relaxed ions in our DFT code (144 atoms): 2,529 s on 32 vCPUs (AMD EPYC)."]}